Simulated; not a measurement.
{"material": "Fd-3m ZrW₂(110) on F-43m TbNiSb(110)", "family": "metals on semiconductors and insulators", "design": {"substrate": "TbNiSb", "film": "ZrW2", "fit": 1}, "method": "One abrupt interface between two stoichiometric slabs in vacuum, at 0 K, with the film strained to the substrate. Indices are on the axes of each space group's standard setting. Each crystal was relaxed beforehand in r²SCAN+rVV10 in VASP. The learned potential PET-MAD ranked its faces and endings, and with D3 chose the arrangement, and but for magnetic metals and some other magnets set the film's thinning and inner displacements and each slab's far face, which DFT holds as they are. r²SCAN+rVV10 in our DFT code (PAW, 480 eV, dipole correction) relaxed up to 6 Å on each side of the interface, and the same atoms of each slab alone, for up to three pairs of endings. The values are those of the pair with the highest work of separation less the cost of its two cuts, which is the potential's less what the bare slabs gain in DFT. Band edges are those of the unstrained bulk crystals in HSE06, plus any spin–orbit shift from r²SCAN in VASP, lined up by the atoms' potentials in each slab's middle, and followed to the interface along any field there.", "check_against_measurements": {"summary": "The barriers were compared with published measurements on 249 pairs, whatever face was measured and with a pair's two barriers related by its measured gap, and were 0.45 eV off for electrons and 0.53 for holes (root mean square), with the largest misses on wide gaps. Their differences between two substrates under one metal beat predicting none, though for electrons only narrowly without the gaps of over 5 eV, but those between two metals on one substrate didn't: they were 0.44 eV off against 0.38, though 70% of those measured at 0.2 eV or more had the right sign. The works were compared with those of 62 pairs, mostly from liquid drops on ceramics or glass and then raised by 28% (the median by which the solid metals' calculated surface energies exceed their liquids' measured surface tensions), and were 0.76 J/m² too high on average, most of all on nitrides, SiC and diamond, and their differences were worse than predicting none (1.04 against 0.54 J/m²). The dipole is unchecked. Where two metals' barriers were calculated to differ by 0.65 eV or more, the measured difference was typically a third of that, so a ranking of metals is the calculation's, and may not hold in real contacts. The 25 electron barriers that were calculated at 0.6 eV or less, with 1.5 eV or more for holes, were 0.5 eV too low on average. About a fifth of the library was added after this comparison: most of its magnets, ordered alloys and semimetals, every crystal of over 24 atoms, and those with Pr, Nd or a noble gas. Eleven electron barriers with those metals, seven of them Cr's, were then 0.77 eV off, or 0.43 without Cr on BN, which was 2.2 eV too low. Three more were stopped unfinished.", "properties": {"electron barrier": {"bar": "missed, with an error in a change of substrate of 0.63 eV, against a bar of 0.40 and 1.31 for predicting no change", "least_change_taken_as_resolved": "0.65 eV"}, "hole barrier": {"bar": "missed, with an error in a change of substrate of 0.80 eV, against a bar of 0.40 and 1.71 for predicting no change", "least_change_taken_as_resolved": "0.8 eV"}}, "failed": {"a barrier's change between two metals on one substrate": "an error of 0.44 eV, against a bar of 0.40 and 0.38 for predicting no change", "work of separation": "an error in a change of 1.04 J/m², against a bar of 0.45 and 0.54 for predicting no change"}}, "known_limit": "Against measurements of liquid metals on crystals with a gap, this method's works of separation did worse than predicting no change. They are those of ideal, clean faces, and can be many times the measured ones, above all on diamond, SiC and nitrides. Where our DFT code holds a lanthanide's 4f shell in the core, it uses pslibrary's PAW files with an added f projector. That projector was set by agreement with VASP, so a repeat in VASP isn't wholly independent.", "warnings": ["The 4f electrons of Tb are held in the core, as for a trivalent atom, by pslibrary's PAW files with an added f projector that was set by agreement with VASP.", "Nothing tests how far the two crystals would react in time, or whether this interface could be grown. Other faces, endings or oxygen contents can give very different values."], "caution": "Some of these results are doubtful; see the notes after them.", "substrate": {"formula": "TbNiSb", "space_group": "F-43m", "lattice_lengths_A": [6.316, 6.316, 6.316], "face": "(110)", "cells_in_the_ending": 1, "outer_planes_before_relaxing": "TbNiSb, TbNiSb at 2.2 Å", "on_the_relaxed_bare_face": "each element's outermost atom lies at a depth of 0.0 Å for Sb, 0.1 Å for Tb and 0.3 Å for Ni", "hse06_gap_eV": 0.45, "r2scan_rvv10_gap_without_spin_orbit_coupling_eV": 0.43, "spin_orbit_coupling_included": true, "bare_ionisation_energy_eV": 3.85, "bare_electron_affinity_eV": 3.4}, "film": {"formula": "ZrW2", "space_group": "Fd-3m", "lattice_lengths_A": [7.607, 7.607, 7.607], "face": "(110)", "cells_in_the_ending": 1, "outer_planes_before_relaxing": "W, Zr₂W₂ at 1.3 Å, W₂ at 2.7 Å (the cut goes through a plane of W₂, and leaves it partly filled, with W)", "on_the_relaxed_bare_face": "each element's outermost atom lies at a depth of 0.0 Å for W and 1.2 Å for Zr", "note": "The lattice lengths are the unstrained crystal's, and the bare levels the strained film's.", "bare_work_function_eV": 4.11}, "fit": "2 cells of ZrW₂(110) on 3 of TbNiSb(110), with [001] along [1-1-2], in 84.6 Å² and 150 atoms; the film is strained by +1.7% and +1.7% in the plane and −1.1% along its normal", "values": {"electron_barrier_eV": 0.17, "hole_barrier_eV": 0.28, "work_of_separation_J_per_m2": 3.18, "shortest_distance_across_A": 2.28, "interface_dipole_eV": 0.54}, "standard_errors": {"work_of_separation_J_per_m2": 0.02, "electron_barrier_eV": 0.03, "hole_barrier_eV": 0.03, "interface_dipole_eV": 0.22, "shortest_distance_across_A": 0.03}, "definitions": {"electron_barrier_eV": "The substrate's conduction edge less the Fermi level.", "hole_barrier_eV": "The Fermi level less the substrate's valence edge.", "work_of_separation_J_per_m2": "The energy to part the interface into two relaxed slabs, with the film still strained.", "shortest_distance_across_A": "The shortest distance between an atom of the substrate and one of the film.", "interface_dipole_eV": "How far joining raises the film's levels against the substrate's, from where a common vacuum level puts them.", "standard_errors": "Rough allowances for tied endings, a field in a slab, charge in r²SCAN's bands or a semimetal's gap on the k-mesh. They aren't statistical, and leave out the method's own error."}, "search": ["the learned potential PET-MAD, with D3's dispersion, relaxed 32 placings of 3 pairs of endings, and has a work of separation of 3.16 J/m² for this one", "TbNiSb ends, before relaxing and in one cell of its face, in TbNiSb, TbNiSb at 2.2 Å", "ZrW₂ ends, before relaxing and in one cell of its face, in W, Zr₂W₂ at 1.3 Å, W₂ at 2.7 Å (the cut goes through a plane of W₂, and leaves it partly filled, with W)", "the potential has no spin, and was given Y in place of Tb"], "other_endings": ["in the same DFT with ZrW₂ ending in W₂, Zr₂W₂ at 1.3 Å, W₂ at 2.7 Å, which ranks 0.05 J/m² behind: electron barrier 0.23 eV, hole barrier 0.22 eV, dipole +0.11 eV and work of separation 3.15 J/m², with a bare work function of 3.74 eV for ZrW₂ and W–Ni nearest across (its joined cell's furthest atom, of Ni, moved 0.58 Å)", "in the same DFT with ZrW₂ ending in Zr₂W₂, W₂ at 1.3 Å, Zr₂W₂ at 2.7 Å, which ranks 0.16 J/m² behind: electron barrier 0.26 eV, hole barrier 0.18 eV, dipole +0.31 eV and work of separation 3.01 J/m², with a bare work function of 3.98 eV for ZrW₂ and W–Ni nearest across (its joined cell's furthest atom, of Sb, moved 0.51 Å)", "another pair of endings ties with the first, in this ranking or in the potential's alone, so its values could have come first"], "bonding": "shortest distance across 2.28 Å (W–Ni, the film's atom first); contacts within 1.17 times their covalent radii and 0.7 Å of both atoms' shortest: W–Ni 5.9 per nm² at 2.28–2.69 Å, W–Sb 7.1 per nm² at 2.82–3.19 Å, Zr–Ni 5.9 per nm² at 2.89–3.16 Å, Zr–Sb 4.7 per nm² at 3.06–3.31 Å, W–Tb 4.7 per nm² at 3.14–3.29 Å, Zr–Tb 4.7 per nm² at 3.26–3.41 Å", "structure": {"cell_A": [[4.466, 6.316, 0.0], [-8.932, 6.316, 0.0], [0.0, 0.0, 48.0]], "symbols": "Tb Ni Sb Tb Ni Sb Tb Ni Sb Tb Ni Sb Tb Ni Sb Tb Ni Sb Tb Ni Sb Tb Ni Sb Tb Ni Sb Tb Ni Sb Tb Ni Sb Tb Ni Sb Tb Ni Sb Tb Ni Sb Tb Ni Sb Tb Ni Sb Tb Ni Sb Tb Ni Sb Tb Ni Sb Tb Ni Sb Tb Ni Sb Tb Ni Sb Tb Ni Sb Tb Ni Sb Tb Ni Sb Tb Ni Sb Tb Ni Sb Tb Ni Sb Tb Ni Sb Tb Ni Sb W Zr Zr W W W W Zr Zr W W W W Zr Zr W W W W Zr Zr W W W W Zr Zr W W W W Zr Zr W W W W Zr Zr W W W W Zr Zr W W W W Zr Zr W W W W Zr Zr W W W", "substrate_atoms": 90, "positions_from_the_learned_potential_A": [[-2.24, 9.52, 6.8], [-4.47, 7.83, 6.99], [-2.23, 6.38, 6.74], [-4.47, 6.31, 9.05], [-2.23, 11.03, 9.04], [-4.47, 9.49, 9.03], [-2.23, 9.47, 11.28], [-4.47, 7.89, 11.28], [-2.23, 6.32, 11.28], [-4.47, 6.32, 13.51], [-6.7, 4.74, 13.51], [-4.47, 9.47, 13.51], [-2.23, 9.47, 15.74], [-4.47, 7.89, 15.74], [-2.23, 6.32, 15.74], [-4.47, 6.32, 17.97], [-6.7, 4.74, 17.97], [-4.47, 9.47, 17.97], [-2.23, 9.47, 20.21], [-4.47, 7.89, 20.21], [-2.23, 6.32, 20.21], [-4.49, 6.31, 22.39], [-2.23, 11.03, 22.47], [-4.45, 9.48, 22.44], [-2.23, 9.47, 24.74], [-4.5, 7.88, 24.6], [-2.24, 6.39, 24.49], [-4.21, 6.29, 26.87], [-2.19, 10.96, 27.12], [-4.66, 9.44, 26.95], [2.23, 3.2, 6.8], [-0.0, 1.51, 6.99], [-6.7, 6.38, 6.74], [-4.47, 12.63, 9.05], [2.23, 4.71, 9.04], [-0.0, 3.17, 9.03], [-6.7, 9.47, 11.28], [0.0, 1.58, 11.28], [-6.7, 6.32, 11.28], [0.0, 0.0, 13.51], [2.23, 4.74, 13.51], [0.0, 3.16, 13.51], [2.23, 3.16, 15.74], [0.0, 1.58, 15.74], [-6.7, 6.32, 15.74], [0.0, 0.0, 17.97], [2.23, 4.74, 17.97], [0.0, 3.16, 17.97], [-6.7, 9.47, 20.21], [0.0, 1.58, 20.21], [-6.7, 6.32, 20.21], [-4.46, 12.62, 22.45], [2.24, 4.74, 22.41], [-0.04, 3.17, 22.42], [2.19, 3.09, 24.55], [-0.04, 1.55, 24.6], [-6.63, 6.27, 24.7], [-8.78, 6.4, 26.85], [2.25, 4.66, 26.62], [0.07, 3.2, 27.11], [-2.24, 3.2, 6.8], [-0.0, 7.83, 6.99], [2.23, 6.38, 6.74], [0.0, 6.31, 9.05], [-2.23, 4.71, 9.04], [-4.47, 3.17, 9.03], [-2.23, 3.16, 11.28], [0.0, 7.89, 11.28], [2.23, 6.32, 11.28], [0.0, 6.32, 13.51], [-2.23, 4.74, 13.51], [-0.0, 9.47, 13.51], [-2.23, 3.16, 15.74], [0.0, 7.89, 15.74], [2.23, 6.32, 15.74], [0.0, 6.32, 17.97], [-2.23, 4.74, 17.97], [-0.0, 9.47, 17.97], [-2.23, 3.16, 20.21], [0.0, 7.89, 20.21], [2.23, 6.32, 20.21], [0.03, 6.33, 22.41], [-2.23, 4.72, 22.42], [-4.44, 3.17, 22.47], [-2.17, 3.25, 24.8], [0.06, 7.94, 24.61], [2.2, 6.34, 24.69], [-0.39, 6.31, 26.86], [-2.31, 4.1, 28.28], [-4.38, 3.11, 26.95], [2.06, 5.6, 41.26], [-0.75, 1.63, 40.09], [0.37, 7.94, 40.09], [2.11, 3.26, 40.17], [-0.16, 4.86, 40.17], [-6.83, 7.23, 39.01], [2.11, 5.67, 38.83], [-0.7, 6.42, 37.58], [0.43, 3.29, 37.61], [-2.35, 1.74, 37.57], [-0.1, 0.15, 37.57], [2.11, 5.67, 36.2], [-6.82, 7.25, 36.23], [-0.69, 1.71, 34.91], [-4.04, 11.19, 34.91], [2.11, 3.29, 34.91], [-0.13, 4.87, 34.91], [-6.82, 7.25, 33.56], [2.11, 5.66, 33.6], [-5.17, 9.58, 32.22], [0.44, 3.3, 32.22], [-2.35, 1.74, 32.29], [-0.09, 0.15, 32.26], [2.12, 5.64, 31.04], [-6.82, 7.28, 30.79], [-0.73, 1.73, 29.7], [-4.03, 11.13, 29.7], [2.09, 3.24, 29.45], [-0.18, 4.88, 29.64], [2.14, 5.78, 28.63], [-2.4, 8.76, 41.26], [-5.21, 4.79, 40.09], [-4.09, 11.1, 40.09], [-2.35, 6.42, 40.17], [-4.62, 8.02, 40.17], [-2.37, 4.07, 39.01], [-2.36, 8.82, 38.83], [-5.17, 9.58, 37.58], [-4.04, 6.45, 37.61], [-6.82, 4.9, 37.57], [-4.57, 3.31, 37.57], [-2.36, 8.83, 36.2], [-2.36, 4.09, 36.23], [-5.15, 4.87, 34.91], [0.43, 8.03, 34.91], [-2.36, 6.45, 34.91], [-4.6, 8.03, 34.91], [-2.36, 4.1, 33.59], [-2.36, 8.83, 33.57], [-0.7, 6.45, 32.26], [-4.03, 6.46, 32.23], [-6.82, 4.9, 32.22], [-4.57, 3.31, 32.24], [-2.34, 8.83, 30.93], [-2.35, 4.11, 30.89], [-5.15, 4.85, 29.65], [0.44, 8.0, 29.67], [-2.36, 6.43, 29.53], [-4.62, 8.02, 29.57], [-2.27, 8.78, 28.38]], "relaxed_positions_A": [[-2.24, 9.52, 6.8], [-4.47, 7.83, 6.99], [-2.23, 6.38, 6.74], [-4.47, 6.31, 9.05], [-2.23, 11.03, 9.04], [-4.47, 9.49, 9.03], [-2.23, 9.47, 11.28], [-4.47, 7.89, 11.28], [-2.23, 6.32, 11.28], [-4.47, 6.32, 13.51], [-6.7, 4.74, 13.51], [-4.47, 9.47, 13.51], [-2.23, 9.47, 15.74], [-4.47, 7.89, 15.74], [-2.23, 6.32, 15.74], [-4.47, 6.32, 17.97], [-6.7, 4.74, 17.97], [-4.47, 9.47, 17.97], [-2.23, 9.47, 20.21], [-4.47, 7.89, 20.21], [-2.23, 6.32, 20.21], [-4.49, 6.32, 22.4], [-2.23, 11.03, 22.47], [-4.45, 9.48, 22.44], [-2.25, 9.47, 24.8], [-4.5, 7.88, 24.63], [-2.26, 6.39, 24.49], [-4.21, 6.26, 26.91], [-2.15, 10.97, 27.19], [-4.74, 9.42, 27.05], [2.23, 3.2, 6.8], [-0.0, 1.51, 6.99], [-6.7, 6.38, 6.74], [-4.47, 12.63, 9.05], [2.23, 4.71, 9.04], [-0.0, 3.17, 9.03], [-6.7, 9.47, 11.28], [0.0, 1.58, 11.28], [-6.7, 6.32, 11.28], [0.0, 0.0, 13.51], [2.23, 4.74, 13.51], [0.0, 3.16, 13.51], [2.23, 3.16, 15.74], [0.0, 1.58, 15.74], [-6.7, 6.32, 15.74], [0.0, 0.0, 17.97], [2.23, 4.74, 17.97], [0.0, 3.16, 17.97], [-6.7, 9.47, 20.21], [0.0, 1.58, 20.21], [-6.7, 6.32, 20.21], [-4.46, 12.63, 22.45], [2.24, 4.74, 22.42], [-0.04, 3.17, 22.43], [2.2, 3.1, 24.56], [-0.02, 1.53, 24.6], [-6.63, 6.28, 24.68], [-8.72, 6.39, 26.88], [2.16, 4.67, 26.58], [0.01, 3.2, 27.14], [-2.24, 3.2, 6.8], [-0.0, 7.83, 6.99], [2.23, 6.38, 6.74], [0.0, 6.31, 9.05], [-2.23, 4.71, 9.04], [-4.47, 3.17, 9.03], [-2.23, 3.16, 11.28], [0.0, 7.89, 11.28], [2.23, 6.32, 11.28], [0.0, 6.32, 13.51], [-2.23, 4.74, 13.51], [0.0, 9.47, 13.51], [-2.23, 3.16, 15.74], [0.0, 7.89, 15.74], [2.23, 6.32, 15.74], [0.0, 6.32, 17.97], [-2.23, 4.74, 17.97], [0.0, 9.47, 17.97], [-2.23, 3.16, 20.21], [0.0, 7.89, 20.21], [2.23, 6.32, 20.21], [0.03, 6.34, 22.42], [-2.23, 4.73, 22.42], [-4.45, 3.17, 22.48], [-2.18, 3.25, 24.79], [0.06, 7.94, 24.62], [2.21, 6.36, 24.69], [-0.43, 6.3, 26.87], [-2.39, 4.04, 28.38], [-4.37, 3.07, 26.96], [2.06, 5.59, 41.25], [-0.75, 1.62, 40.09], [0.37, 7.93, 40.09], [2.11, 3.25, 40.17], [-0.16, 4.85, 40.17], [-6.83, 7.22, 39.01], [2.11, 5.66, 38.82], [-0.71, 6.41, 37.57], [0.43, 3.28, 37.6], [-2.36, 1.73, 37.57], [-0.1, 0.14, 37.57], [2.11, 5.66, 36.2], [-6.82, 7.24, 36.23], [-0.69, 1.71, 34.91], [-4.04, 11.18, 34.91], [2.1, 3.29, 34.91], [-0.13, 4.86, 34.91], [-6.82, 7.24, 33.56], [2.11, 5.64, 33.61], [-5.17, 9.55, 32.22], [0.43, 3.27, 32.22], [-2.36, 1.72, 32.3], [-0.12, 0.13, 32.26], [2.1, 5.61, 31.03], [-6.83, 7.25, 30.81], [-0.74, 1.7, 29.71], [-4.03, 11.08, 29.69], [2.07, 3.16, 29.43], [-0.15, 4.85, 29.64], [2.2, 5.71, 28.61], [-2.41, 8.75, 41.25], [-5.21, 4.78, 40.09], [-4.1, 11.09, 40.09], [-2.35, 6.41, 40.17], [-4.63, 8.01, 40.17], [-2.37, 4.06, 39.01], [-2.36, 8.81, 38.82], [-5.17, 9.57, 37.57], [-4.04, 6.44, 37.6], [-6.82, 4.89, 37.57], [-4.57, 3.3, 37.57], [-2.36, 8.82, 36.2], [-2.36, 4.08, 36.23], [-5.16, 4.86, 34.91], [0.43, 8.02, 34.91], [-2.36, 6.44, 34.91], [-4.6, 8.02, 34.91], [-2.35, 4.08, 33.59], [-2.37, 8.82, 33.58], [-0.7, 6.44, 32.26], [-4.04, 6.45, 32.23], [-6.82, 4.88, 32.23], [-4.58, 3.29, 32.26], [-2.35, 8.81, 30.93], [-2.34, 4.08, 30.9], [-5.14, 4.81, 29.67], [0.44, 8.0, 29.7], [-2.34, 6.44, 29.55], [-4.62, 7.99, 29.58], [-2.27, 8.75, 28.35]], "largest_force_eV_per_A": 0.008}, "notes_on_the_results": {"warnings": ["The joined cell has rearranged, moving an atom of Ni in TbNiSb by 1.6 Å, and another search could end elsewhere."]}, "run_times": ["structure search with the learned potential PET-MAD and D3 (150 atoms): 239 s on 16 vCPUs (AMD EPYC).", "r²SCAN+rVV10 potentials and edges of a bulk crystal in our DFT code (3 atoms): 6 s on 16 vCPUs (AMD EPYC).", "HSE06 band edges of a bulk crystal in our DFT code (3 atoms): 18 s on 16 vCPUs (AMD EPYC).", "r²SCAN+rVV10 relaxation of a slab in our DFT code, 7 runs (60 to 150 atoms): 81 to 1,001 s each on 16 vCPUs (AMD EPYC).", "r²SCAN+rVV10 single point of a slab in our DFT code, 3 runs (150 atoms): 270 to 530 s each on 60 vCPUs (AMD EPYC, Intel Xeon).", "r²SCAN+rVV10 single point of a slab in our DFT code, 4 runs (60 to 90 atoms): 52 to 196 s each on 16 vCPUs (AMD EPYC)."]}